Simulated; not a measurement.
{"series": "Adsorption of the compounds MCl4 on hydroxylated monoclinic ZrO₂(-111), with 2.3 terminal OH, 2.3 bridging OH and 2.3 H₂O per nm²", "what_changes": "the central atom M", "about": "These values are gathered from the members' own records, and the series may have further members that aren't given here. A pair of members is compared in the methods that have both. The methods disagree on it if two put it in opposite orders, each by more than any stated margin, and it's otherwise too close to tell if one is within that margin. Signs are counted likewise. A percentage is null where the mean size is within the margin. Agreement between methods doesn't show that they're right.", "quantities": [{"quantity": "adsorption energy, in eV", "methods_and_checks": ["Plane-wave PAW DFT, with one adsorbate in a periodic slab's cell. A learned potential proposed the poses, r²SCAN+rVV10 relaxed the best, and the other functionals took its lowest structure, which they relaxed again on metals and left as it was elsewhere, so another form may be lower in them. Each value is for the lowest structure found in which the adsorbate stays whole, counted from the clean slab and the free adsorbate, and is negative for binding. A member that reacted in every start, or in effect in its lowest structure, is missing. Reactions weren't searched for and no barrier was calculated, so a member with no remark on a lower product may be only metastable too. Members can also differ in their cell, as each one's coverage shows, and unlike surfaces in their slab's thickness and in how fully they're ended."], "members": [{"member": "SiCl4", "note": "0.8 per nm²; Cl bonded to the surface's Zr at 2.65 Å, hydrogen-bonded, with 1 O–H bond of the slab opened; the search also met a lower product of a reaction, at -2.37 eV in r²SCAN+rVV10; its class is unchecked against measurements", "r²SCAN+rVV10": -1.54, "rev-vdW-DF2": -1.13, "RPBE-D3": -0.8, "HSE06-D3": -1.72, "ωB97M-V": -1.68}, {"member": "TiCl4", "note": "0.8 per nm²; Ti bonded to the surface's O at 1.87 Å, hydrogen-bonded, with 1 Ti–Cl bond much stretched, with 2 Zr–O bonds of the slab opened; its class is unchecked against measurements; its own record has a doubt", "r²SCAN+rVV10": -2.41, "rev-vdW-DF2": -1.93, "RPBE-D3": -1.71, "HSE06-D3": -2.74, "ωB97M-V": -2.5}, {"member": "HfCl4", "note": "0.8 per nm²; Hf bonded to the surface's O at 2.11 Å, hydrogen-bonded, with 1 O–H bond of the slab opened; its class is unchecked against measurements", "r²SCAN+rVV10": -2.91, "rev-vdW-DF2": -2.34, "RPBE-D3": -2.03, "HSE06-D3": -3.09, "ωB97M-V": -3.12}], "agreement": {"margin": 0.05, "all methods": {"on_each_member's_sign": {"agree": 3, "disagree": 0}, "on_each_pair's_order": {"agree": 3, "disagree": 0}}, "rev-vdW-DF2 against r²SCAN+rVV10": {"on_each_member's_sign": {"agree": 3, "disagree": 0}, "on_each_pair's_order": {"agree": 3, "disagree": 0}, "mean_difference": 0.487, "mean_absolute_difference_as_percent_of_the_mean_size": 21.3, "mean_absolute_difference_in_changes_between_members_as_percent_of_their_mean_size": 11.7}, "RPBE-D3 against r²SCAN+rVV10": {"on_each_member's_sign": {"agree": 3, "disagree": 0}, "on_each_pair's_order": {"agree": 3, "disagree": 0}, "mean_difference": 0.773, "mean_absolute_difference_as_percent_of_the_mean_size": 33.8, "mean_absolute_difference_in_changes_between_members_as_percent_of_their_mean_size": 13.1}, "HSE06-D3 against r²SCAN+rVV10": {"on_each_member's_sign": {"agree": 3, "disagree": 0}, "on_each_pair's_order": {"agree": 3, "disagree": 0}, "mean_difference": -0.23, "mean_absolute_difference_as_percent_of_the_mean_size": 10.1, "mean_absolute_difference_in_changes_between_members_as_percent_of_their_mean_size": 10.9}, "ωB97M-V against r²SCAN+rVV10": {"on_each_member's_sign": {"agree": 3, "disagree": 0}, "on_each_pair's_order": {"agree": 3, "disagree": 0}, "mean_difference": -0.147, "mean_absolute_difference_as_percent_of_the_mean_size": 6.4, "mean_absolute_difference_in_changes_between_members_as_percent_of_their_mean_size": 8.8}}}]}